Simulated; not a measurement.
{"series": "Clusters of 6 atoms on a free monolayer of MoS₂, with one top S in 16 missing", "what_changes": "the metal", "about": "These values are gathered from the members' own records, and the series may have further members that aren't given here. A pair of members is compared in the methods that have both. The methods disagree on it if two put it in opposite orders, each by more than any stated margin, and it's otherwise too close to tell if one is within that margin. Signs are counted likewise. A percentage is null where the mean size is within the margin. Agreement between methods doesn't show that they're right.", "quantities": [{"quantity": "binding per atom, against lone adatoms, in eV", "methods_and_checks": ["Slab DFT in our DFT code, on the lowest flat and heaped clusters that a search with learned potentials and DFT found. Each semilocal method relaxed those, and any hybrid's or VASP's values are single points. A positive binding is a gain. One that breaks or much stretches a bond of the slab counts as reacted, and is used only where no other was found, or where most clusters react. A cluster is heaped if an atom sits on top of others, or stands over 1.2 Å above one and clearly further from the slab, so an upright one counts. Any other is called flat, and can be tilted, puckered or even three-dimensional. Either may be a saddle. This method missed our own marks against measurements. In r²SCAN+rVV10, dimers' binding on metals had a median error of 47% (0.09 eV; always guessing the measured median gives 34%), too strong in 6 of 14, with the right sign in 10 of 11 changes over 0.1 eV. Lone atoms' binding, nearly all on metals, had a median error of 26% (0.53 eV; always guessing the measured median gives 15%), too strong in 21 of 26, with the right sign in 48 of 62 changes over 0.1 eV. Whether the flat cluster of six is the lower gave the observed wetting in 50 of 59 pairs, and wrongly said 'wets' in 9 and 'does not wet' in 0, while guessing that metals alone are wetted gets 50. No nitride, silica or passivated face was among these. The search can miss a form's lowest cluster, and the slab, its mesh or a sheet's cell can be too small. A search of twice the effort from another seed, on 25 random pairs whose surface mostly stays intact, ended over 0.1 eV lower for 8 of 129 structures and as much higher for 1 (by at most 1.2 eV, or 11% of that one's binding against free atoms). It found 6 forms that the first hadn't, and missed 3. With a denser mesh (and a metal one layer thicker) or a wider sheet, the binding per atom of 12 clusters of four against free atoms moved by at most 0.09 eV (2%). Heaped less flat moved by at most 0.11 eV (10% of its mean size), but for one case whose new search missed the lowest heap, by 2.0 eV."], "members": [{"member": "Ag", "note": "The lone adatom sits in the cell's one vacancy, so a binding against lone adatoms or smaller clusters sets one cluster on one vacancy against parts that each have their own. It's far weaker than the binding of an atom that arrives over the perfect sheet, and a negative value doesn't mean that the atoms repel. Its own record lists doubts.", "r²SCAN+rVV10": -0.5, "PBEsol": -0.47, "rev-vdW-DF2": -0.42, "HSE06+D3(BJ)": -0.74}, {"member": "Al", "note": "The lone adatom sits in the cell's one vacancy, so a binding against lone adatoms or smaller clusters sets one cluster on one vacancy against parts that each have their own. It's far weaker than the binding of an atom that arrives over the perfect sheet, and a negative value doesn't mean that the atoms repel. Its flat form's atoms differ in height by 1.9 Å, so that form isn't a level layer. Its own record lists doubts.", "r²SCAN+rVV10": -0.12, "PBEsol": 0.0, "rev-vdW-DF2": 0.04, "HSE06+D3(BJ)": -0.43}, {"member": "Au", "note": "The lone adatom sits in the cell's one vacancy, so a binding against lone adatoms or smaller clusters sets one cluster on one vacancy against parts that each have their own. It's far weaker than the binding of an atom that arrives over the perfect sheet, and a negative value doesn't mean that the atoms repel. Its flat form's atoms differ in height by 1.1 Å, so that form isn't a level layer. Its own record lists doubts.", "r²SCAN+rVV10": -0.53, "PBEsol": -0.48, "rev-vdW-DF2": -0.43, "HSE06+D3(BJ)": -0.81}, {"member": "Bi", "note": "The lone adatom sits in the cell's one vacancy, so a binding against lone adatoms or smaller clusters sets one cluster on one vacancy against parts that each have their own. It's far weaker than the binding of an atom that arrives over the perfect sheet, and a negative value doesn't mean that the atoms repel. Its flat form's atoms differ in height by 0.9 Å, so that form isn't a level layer. Its own record lists doubts.", "r²SCAN+rVV10": -0.57, "PBEsol": -0.66, "rev-vdW-DF2": -0.52, "HSE06+D3(BJ)": -0.96}, {"member": "Cu", "note": "The lone adatom sits in the cell's one vacancy, so a binding against lone adatoms or smaller clusters sets one cluster on one vacancy against parts that each have their own. It's far weaker than the binding of an atom that arrives over the perfect sheet, and a negative value doesn't mean that the atoms repel. Its flat form's atoms differ in height by 1.5 Å, so that form isn't a level layer. Its own record lists doubts.", "r²SCAN+rVV10": -0.28, "PBEsol": -0.24, "rev-vdW-DF2": -0.29, "HSE06+D3(BJ)": -0.57}, {"member": "Fe", "note": "The lone adatom sits in the cell's one vacancy, so a binding against lone adatoms or smaller clusters sets one cluster on one vacancy against parts that each have their own. It's far weaker than the binding of an atom that arrives over the perfect sheet, and a negative value doesn't mean that the atoms repel. Its flat form's atoms differ in height by 1.8 Å, so that form isn't a level layer. Its own record lists doubts.", "r²SCAN+rVV10": -0.37, "PBEsol": -0.03, "rev-vdW-DF2": -0.17, "HSE06+D3(BJ)": -1.03}, {"member": "In", "note": "The lone adatom sits in the cell's one vacancy, so a binding against lone adatoms or smaller clusters sets one cluster on one vacancy against parts that each have their own. It's far weaker than the binding of an atom that arrives over the perfect sheet, and a negative value doesn't mean that the atoms repel. Its flat form's atoms differ in height by 2.1 Å, so that form isn't a level layer. Its own record lists doubts.", "r²SCAN+rVV10": -0.39, "PBEsol": -0.25, "rev-vdW-DF2": -0.35, "HSE06+D3(BJ)": -0.58}, {"member": "Ir", "note": "The lone adatom sits in the cell's one vacancy, so a binding against lone adatoms or smaller clusters sets one cluster on one vacancy against parts that each have their own. It's far weaker than the binding of an atom that arrives over the perfect sheet, and a negative value doesn't mean that the atoms repel. Its flat form's atoms differ in height by 1.1 Å, so that form isn't a level layer. Its own record lists doubts.", "r²SCAN+rVV10": -0.21, "PBEsol": -0.02, "rev-vdW-DF2": -0.13, "HSE06+D3(BJ)": -0.54}, {"member": "Mn", "note": "The lone adatom sits in the cell's one vacancy, so a binding against lone adatoms or smaller clusters sets one cluster on one vacancy against parts that each have their own. It's far weaker than the binding of an atom that arrives over the perfect sheet, and a negative value doesn't mean that the atoms repel. Its flat form's atoms differ in height by 1.8 Å, so that form isn't a level layer. Its own record lists doubts.", "r²SCAN+rVV10": -1.08, "PBEsol": -0.74, "rev-vdW-DF2": -0.87, "HSE06+D3(BJ)": -1.44}, {"member": "Mo", "note": "The lone adatom sits in the cell's one vacancy, so a binding against lone adatoms or smaller clusters sets one cluster on one vacancy against parts that each have their own. It's far weaker than the binding of an atom that arrives over the perfect sheet, and a negative value doesn't mean that the atoms repel. Its flat form's atoms differ in height by 1.7 Å, so that form isn't a level layer. Its own record lists doubts.", "r²SCAN+rVV10": 0.11, "PBEsol": 0.54, "rev-vdW-DF2": 0.45, "HSE06+D3(BJ)": -0.43}, {"member": "Nb", "note": "The lone adatom sits in the cell's one vacancy, so a binding against lone adatoms or smaller clusters sets one cluster on one vacancy against parts that each have their own. It's far weaker than the binding of an atom that arrives over the perfect sheet, and a negative value doesn't mean that the atoms repel. Its flat form's atoms differ in height by 1.7 Å, so that form isn't a level layer. A reacted structure lies 2.2 eV lower in r²SCAN+rVV10. Its own record lists doubts.", "r²SCAN+rVV10": -0.53, "PBEsol": -0.22, "rev-vdW-DF2": -0.28, "HSE06+D3(BJ)": -0.88}, {"member": "Ni", "note": "The lone adatom sits in the cell's one vacancy, so a binding against lone adatoms or smaller clusters sets one cluster on one vacancy against parts that each have their own. It's far weaker than the binding of an atom that arrives over the perfect sheet, and a negative value doesn't mean that the atoms repel. Its flat form's atoms differ in height by 1.0 Å, so that form isn't a level layer. Its own record lists doubts.", "r²SCAN+rVV10": -0.53, "PBEsol": -0.43, "rev-vdW-DF2": -0.59, "HSE06+D3(BJ)": -0.86}, {"member": "Pd", "note": "The lone adatom sits in the cell's one vacancy, so a binding against lone adatoms or smaller clusters sets one cluster on one vacancy against parts that each have their own. It's far weaker than the binding of an atom that arrives over the perfect sheet, and a negative value doesn't mean that the atoms repel. Its flat form's atoms differ in height by 1.7 Å, so that form isn't a level layer. Its own record lists doubts.", "r²SCAN+rVV10": -1.13, "PBEsol": -1.11, "rev-vdW-DF2": -1.1, "HSE06+D3(BJ)": -1.35}, {"member": "Pt", "note": "The lone adatom sits in the cell's one vacancy, so a binding against lone adatoms or smaller clusters sets one cluster on one vacancy against parts that each have their own. It's far weaker than the binding of an atom that arrives over the perfect sheet, and a negative value doesn't mean that the atoms repel. Its flat form's atoms differ in height by 2.0 Å, so that form isn't a level layer. Its own record lists doubts.", "r²SCAN+rVV10": -1.12, "PBEsol": -1.1, "rev-vdW-DF2": -1.12, "HSE06+D3(BJ)": -1.36}, {"member": "Re", "note": "The lone adatom sits in the cell's one vacancy, so a binding against lone adatoms or smaller clusters sets one cluster on one vacancy against parts that each have their own. It's far weaker than the binding of an atom that arrives over the perfect sheet, and a negative value doesn't mean that the atoms repel. Its flat form's atoms differ in height by 1.7 Å, so that form isn't a level layer. Its own record lists doubts.", "r²SCAN+rVV10": 0.62, "PBEsol": 1.14, "rev-vdW-DF2": 1.02, "HSE06+D3(BJ)": 0.0}, {"member": "Rh", "note": "The lone adatom sits in the cell's one vacancy, so a binding against lone adatoms or smaller clusters sets one cluster on one vacancy against parts that each have their own. It's far weaker than the binding of an atom that arrives over the perfect sheet, and a negative value doesn't mean that the atoms repel. A reacted structure lies 0.6 eV lower in r²SCAN+rVV10. Its own record lists doubts.", "r²SCAN+rVV10": -0.6, "PBEsol": -0.44, "rev-vdW-DF2": -0.53, "HSE06+D3(BJ)": -0.95}, {"member": "Ru", "note": "The lone adatom sits in the cell's one vacancy, so a binding against lone adatoms or smaller clusters sets one cluster on one vacancy against parts that each have their own. It's far weaker than the binding of an atom that arrives over the perfect sheet, and a negative value doesn't mean that the atoms repel. Its flat form's atoms differ in height by 1.6 Å, so that form isn't a level layer. Its own record lists doubts.", "r²SCAN+rVV10": -0.29, "PBEsol": 0.17, "rev-vdW-DF2": 0.07, "HSE06+D3(BJ)": -0.87}, {"member": "Sb", "note": "The lone adatom sits in the cell's one vacancy, so a binding against lone adatoms or smaller clusters sets one cluster on one vacancy against parts that each have their own. It's far weaker than the binding of an atom that arrives over the perfect sheet, and a negative value doesn't mean that the atoms repel. Its flat form's atoms differ in height by 1.1 Å, so that form isn't a level layer. Its own record lists doubts.", "r²SCAN+rVV10": -0.57, "PBEsol": -0.7, "rev-vdW-DF2": -0.56, "HSE06+D3(BJ)": -0.97}, {"member": "Sn", "note": "The lone adatom sits in the cell's one vacancy, so a binding against lone adatoms or smaller clusters sets one cluster on one vacancy against parts that each have their own. It's far weaker than the binding of an atom that arrives over the perfect sheet, and a negative value doesn't mean that the atoms repel. Its flat form's atoms differ in height by 2.0 Å, so that form isn't a level layer. Its own record lists doubts.", "r²SCAN+rVV10": -0.43, "PBEsol": -0.38, "rev-vdW-DF2": -0.36, "HSE06+D3(BJ)": -0.71}, {"member": "Ta", "note": "The lone adatom sits in the cell's one vacancy, so a binding against lone adatoms or smaller clusters sets one cluster on one vacancy against parts that each have their own. It's far weaker than the binding of an atom that arrives over the perfect sheet, and a negative value doesn't mean that the atoms repel. Its flat form's atoms differ in height by 1.9 Å, so that form isn't a level layer. A reacted structure lies 1.6 eV lower in r²SCAN+rVV10. Its own record lists doubts.", "r²SCAN+rVV10": -0.13, "PBEsol": 0.08, "rev-vdW-DF2": 0.03, "HSE06+D3(BJ)": -0.46}, {"member": "Ti", "note": "The lone adatom sits in the cell's one vacancy, so a binding against lone adatoms or smaller clusters sets one cluster on one vacancy against parts that each have their own. It's far weaker than the binding of an atom that arrives over the perfect sheet, and a negative value doesn't mean that the atoms repel. Its flat form's atoms differ in height by 1.2 Å, so that form isn't a level layer. A reacted structure lies 4.6 eV lower in r²SCAN+rVV10. Its own record lists doubts.", "r²SCAN+rVV10": -1.32, "PBEsol": -1.12, "rev-vdW-DF2": -1.19, "HSE06+D3(BJ)": -1.65}, {"member": "W", "note": "The lone adatom sits in the cell's one vacancy, so a binding against lone adatoms or smaller clusters sets one cluster on one vacancy against parts that each have their own. It's far weaker than the binding of an atom that arrives over the perfect sheet, and a negative value doesn't mean that the atoms repel. Its flat form's atoms differ in height by 1.7 Å, so that form isn't a level layer. Its own record lists doubts.", "r²SCAN+rVV10": 0.79, "PBEsol": 1.0, "rev-vdW-DF2": 0.96, "HSE06+D3(BJ)": 0.4}, {"member": "Zn", "note": "The lone adatom sits in the cell's one vacancy, so a binding against lone adatoms or smaller clusters sets one cluster on one vacancy against parts that each have their own. It's far weaker than the binding of an atom that arrives over the perfect sheet, and a negative value doesn't mean that the atoms repel. Its own record lists doubts.", "r²SCAN+rVV10": -0.14, "PBEsol": -0.06, "rev-vdW-DF2": -0.02, "HSE06+D3(BJ)": -0.53}], "agreement": {"margin": 0.04, "all methods": {"on_each_member's_sign": {"agree": 15, "disagree": 3, "too_close_to_tell": 5}, "on_each_pair's_order": {"agree": 188, "disagree": 29, "too_close_to_tell": 36}}, "PBEsol against r²SCAN+rVV10": {"on_each_member's_sign": {"agree": 18, "disagree": 2, "too_close_to_tell": 3}, "on_each_pair's_order": {"agree": 209, "disagree": 7, "too_close_to_tell": 37}, "mean_difference": 0.165, "mean_absolute_difference_as_percent_of_the_mean_size": 34.3, "mean_absolute_difference_in_changes_between_members_as_percent_of_their_mean_size": 35.7}, "rev-vdW-DF2 against r²SCAN+rVV10": {"on_each_member's_sign": {"agree": 19, "disagree": 1, "too_close_to_tell": 3}, "on_each_pair's_order": {"agree": 219, "disagree": 7, "too_close_to_tell": 27}, "mean_difference": 0.129, "mean_absolute_difference_as_percent_of_the_mean_size": 25.1, "mean_absolute_difference_in_changes_between_members_as_percent_of_their_mean_size": 25.0}, "HSE06+D3(BJ) against r²SCAN+rVV10": {"on_each_member's_sign": {"agree": 21, "disagree": 1, "too_close_to_tell": 1}, "on_each_pair's_order": {"agree": 207, "disagree": 13, "too_close_to_tell": 33}, "mean_difference": -0.365, "mean_absolute_difference_as_percent_of_the_mean_size": 68.0, "mean_absolute_difference_in_changes_between_members_as_percent_of_their_mean_size": 24.7}}}, {"quantity": "energy per atom over the bulk metal, in eV", "methods_and_checks": ["Slab DFT in our DFT code, on the lowest flat and heaped clusters that a search with learned potentials and DFT found. Each semilocal method relaxed those, and any hybrid's or VASP's values are single points. A positive binding is a gain. One that breaks or much stretches a bond of the slab counts as reacted, and is used only where no other was found, or where most clusters react. A cluster is heaped if an atom sits on top of others, or stands over 1.2 Å above one and clearly further from the slab, so an upright one counts. Any other is called flat, and can be tilted, puckered or even three-dimensional. Either may be a saddle. This method missed our own marks against measurements. In r²SCAN+rVV10, dimers' binding on metals had a median error of 47% (0.09 eV; always guessing the measured median gives 34%), too strong in 6 of 14, with the right sign in 10 of 11 changes over 0.1 eV. Lone atoms' binding, nearly all on metals, had a median error of 26% (0.53 eV; always guessing the measured median gives 15%), too strong in 21 of 26, with the right sign in 48 of 62 changes over 0.1 eV. Whether the flat cluster of six is the lower gave the observed wetting in 50 of 59 pairs, and wrongly said 'wets' in 9 and 'does not wet' in 0, while guessing that metals alone are wetted gets 50. No nitride, silica or passivated face was among these. The search can miss a form's lowest cluster, and the slab, its mesh or a sheet's cell can be too small. A search of twice the effort from another seed, on 25 random pairs whose surface mostly stays intact, ended over 0.1 eV lower for 8 of 129 structures and as much higher for 1 (by at most 1.2 eV, or 11% of that one's binding against free atoms). It found 6 forms that the first hadn't, and missed 3. With a denser mesh (and a metal one layer thicker) or a wider sheet, the binding per atom of 12 clusters of four against free atoms moved by at most 0.09 eV (2%). Heaped less flat moved by at most 0.11 eV (10% of its mean size), but for one case whose new search missed the lowest heap, by 2.0 eV."], "members": [{"member": "Ag", "note": "Its own record lists doubts.", "r²SCAN+rVV10": 1.01, "PBEsol": 0.99, "rev-vdW-DF2": 0.91}, {"member": "Al", "note": "Its flat form's atoms differ in height by 1.9 Å, so that form isn't a level layer. Its own record lists doubts.", "r²SCAN+rVV10": 0.88, "PBEsol": 0.85, "rev-vdW-DF2": 0.73}, {"member": "Au", "note": "Its flat form's atoms differ in height by 1.1 Å, so that form isn't a level layer. Its own record lists doubts.", "r²SCAN+rVV10": 1.1, "PBEsol": 0.99, "rev-vdW-DF2": 0.92}, {"member": "Cu", "note": "Its flat form's atoms differ in height by 1.5 Å, so that form isn't a level layer. Its own record lists doubts.", "r²SCAN+rVV10": 1.11, "PBEsol": 1.05, "rev-vdW-DF2": 1.0}, {"member": "Fe", "note": "Its flat form's atoms differ in height by 1.8 Å, so that form isn't a level layer. Its own record lists doubts.", "r²SCAN+rVV10": 1.49, "PBEsol": 1.46, "rev-vdW-DF2": 1.45}, {"member": "Ir", "note": "Its flat form's atoms differ in height by 1.1 Å, so that form isn't a level layer. Its own record lists doubts.", "r²SCAN+rVV10": 2.34, "PBEsol": 2.24, "rev-vdW-DF2": 2.2}, {"member": "Mo", "note": "Its flat form's atoms differ in height by 1.7 Å, so that form isn't a level layer. Its own record lists doubts.", "r²SCAN+rVV10": 2.2, "PBEsol": 2.12, "rev-vdW-DF2": 2.08}, {"member": "Nb", "note": "Its flat form's atoms differ in height by 1.7 Å, so that form isn't a level layer. A reacted structure lies 2.2 eV lower in r²SCAN+rVV10. Its own record lists doubts.", "r²SCAN+rVV10": 1.75, "PBEsol": 1.74, "rev-vdW-DF2": 1.72}, {"member": "Ni", "note": "Its flat form's atoms differ in height by 1.0 Å, so that form isn't a level layer. Its own record lists doubts.", "r²SCAN+rVV10": 1.18, "PBEsol": 1.02, "rev-vdW-DF2": 1.06}, {"member": "Pd", "note": "Its flat form's atoms differ in height by 1.7 Å, so that form isn't a level layer. Its own record lists doubts.", "r²SCAN+rVV10": 1.01, "PBEsol": 0.98, "rev-vdW-DF2": 0.93}, {"member": "Pt", "note": "Its flat form's atoms differ in height by 2.0 Å, so that form isn't a level layer. Its own record lists doubts.", "r²SCAN+rVV10": 1.42, "PBEsol": 1.39, "rev-vdW-DF2": 1.33}, {"member": "Re", "note": "Its flat form's atoms differ in height by 1.7 Å, so that form isn't a level layer. Its own record lists doubts.", "r²SCAN+rVV10": 2.62, "PBEsol": 2.52, "rev-vdW-DF2": 2.45}, {"member": "Rh", "note": "A reacted structure lies 0.6 eV lower in r²SCAN+rVV10. Its own record lists doubts.", "r²SCAN+rVV10": 1.66, "PBEsol": 1.68, "rev-vdW-DF2": 1.65}, {"member": "Ru", "note": "Its flat form's atoms differ in height by 1.6 Å, so that form isn't a level layer. Its own record lists doubts.", "r²SCAN+rVV10": 2.09, "PBEsol": 2.17, "rev-vdW-DF2": 2.1}, {"member": "Ta", "note": "Its flat form's atoms differ in height by 1.9 Å, so that form isn't a level layer. A reacted structure lies 1.6 eV lower in r²SCAN+rVV10. Its own record lists doubts.", "r²SCAN+rVV10": 2.16, "PBEsol": 2.05, "rev-vdW-DF2": 2.02}, {"member": "Ti", "note": "Its flat form's atoms differ in height by 1.2 Å, so that form isn't a level layer. A reacted structure lies 4.6 eV lower in r²SCAN+rVV10. Its own record lists doubts.", "r²SCAN+rVV10": 1.02, "PBEsol": 1.0, "rev-vdW-DF2": 1.02}, {"member": "W", "note": "Its flat form's atoms differ in height by 1.7 Å, so that form isn't a level layer. Its own record lists doubts.", "r²SCAN+rVV10": 2.86, "PBEsol": 2.67, "rev-vdW-DF2": 2.62}, {"member": "Zn", "note": "Its own record lists doubts.", "r²SCAN+rVV10": 0.73, "PBEsol": 0.68, "rev-vdW-DF2": 0.6}], "agreement": {"margin": 0.04, "all methods": {"on_each_member's_sign": {"agree": 18, "disagree": 0}, "on_each_pair's_order": {"agree": 137, "disagree": 3, "too_close_to_tell": 13}}, "PBEsol against r²SCAN+rVV10": {"on_each_member's_sign": {"agree": 18, "disagree": 0}, "on_each_pair's_order": {"agree": 138, "disagree": 2, "too_close_to_tell": 13}, "mean_difference": -0.0572, "mean_absolute_difference_as_percent_of_the_mean_size": 4.3, "mean_absolute_difference_in_changes_between_members_as_percent_of_their_mean_size": 9.7}, "rev-vdW-DF2 against r²SCAN+rVV10": {"on_each_member's_sign": {"agree": 18, "disagree": 0}, "on_each_pair's_order": {"agree": 141, "disagree": 2, "too_close_to_tell": 10}, "mean_difference": -0.102, "mean_absolute_difference_as_percent_of_the_mean_size": 6.5, "mean_absolute_difference_in_changes_between_members_as_percent_of_their_mean_size": 10.4}}}, {"quantity": "heaped less flat, for the whole cluster (positive if flat is lower), in eV", "methods_and_checks": ["Slab DFT in our DFT code, on the lowest flat and heaped clusters that a search with learned potentials and DFT found. Each semilocal method relaxed those, and any hybrid's or VASP's values are single points. A positive binding is a gain. One that breaks or much stretches a bond of the slab counts as reacted, and is used only where no other was found, or where most clusters react. A cluster is heaped if an atom sits on top of others, or stands over 1.2 Å above one and clearly further from the slab, so an upright one counts. Any other is called flat, and can be tilted, puckered or even three-dimensional. Either may be a saddle. This method missed our own marks against measurements. In r²SCAN+rVV10, dimers' binding on metals had a median error of 47% (0.09 eV; always guessing the measured median gives 34%), too strong in 6 of 14, with the right sign in 10 of 11 changes over 0.1 eV. Lone atoms' binding, nearly all on metals, had a median error of 26% (0.53 eV; always guessing the measured median gives 15%), too strong in 21 of 26, with the right sign in 48 of 62 changes over 0.1 eV. Whether the flat cluster of six is the lower gave the observed wetting in 50 of 59 pairs, and wrongly said 'wets' in 9 and 'does not wet' in 0, while guessing that metals alone are wetted gets 50. No nitride, silica or passivated face was among these. The search can miss a form's lowest cluster, and the slab, its mesh or a sheet's cell can be too small. A search of twice the effort from another seed, on 25 random pairs whose surface mostly stays intact, ended over 0.1 eV lower for 8 of 129 structures and as much higher for 1 (by at most 1.2 eV, or 11% of that one's binding against free atoms). It found 6 forms that the first hadn't, and missed 3. With a denser mesh (and a metal one layer thicker) or a wider sheet, the binding per atom of 12 clusters of four against free atoms moved by at most 0.09 eV (2%). Heaped less flat moved by at most 0.11 eV (10% of its mean size), but for one case whose new search missed the lowest heap, by 2.0 eV."], "members": [{"member": "Al", "note": "Its flat form's atoms differ in height by 1.9 Å, so that form isn't a level layer. Its own record lists doubts.", "r²SCAN+rVV10": -0.34, "PBEsol": -0.1, "rev-vdW-DF2": -0.01, "HSE06+D3(BJ)": -0.16}, {"member": "Cu", "note": "Its flat form's atoms differ in height by 1.5 Å, so that form isn't a level layer. Its own record lists doubts.", "r²SCAN+rVV10": -1.33, "PBEsol": -1.2, "rev-vdW-DF2": -1.11, "HSE06+D3(BJ)": -1.31}, {"member": "Fe", "note": "Its flat form's atoms differ in height by 1.8 Å, so that form isn't a level layer. Its own record lists doubts.", "r²SCAN+rVV10": -1.54, "PBEsol": -1.7, "rev-vdW-DF2": -1.5, "HSE06+D3(BJ)": -0.9}, {"member": "In", "note": "Its flat form's atoms differ in height by 2.1 Å, so that form isn't a level layer. Its own record lists doubts.", "r²SCAN+rVV10": 0.05, "PBEsol": 0.03, "rev-vdW-DF2": 0.11, "HSE06+D3(BJ)": 0.25}, {"member": "Ir", "note": "Its flat form's atoms differ in height by 1.1 Å, so that form isn't a level layer. Its own record lists doubts.", "r²SCAN+rVV10": -1.13, "PBEsol": -1.47, "rev-vdW-DF2": -1.37, "HSE06+D3(BJ)": -1.11}, {"member": "Mn", "note": "Its flat form's atoms differ in height by 1.8 Å, so that form isn't a level layer. Its own record lists doubts.", "r²SCAN+rVV10": -0.6, "rev-vdW-DF2": -1.04, "HSE06+D3(BJ)": -0.39}, {"member": "Mo", "note": "Its flat form's atoms differ in height by 1.7 Å, so that form isn't a level layer. Its own record lists doubts.", "r²SCAN+rVV10": -0.84, "PBEsol": -0.98, "rev-vdW-DF2": -0.79, "HSE06+D3(BJ)": -0.12}, {"member": "Nb", "note": "Its flat form's atoms differ in height by 1.7 Å, so that form isn't a level layer. A reacted structure lies 2.2 eV lower in r²SCAN+rVV10. Its own record lists doubts.", "r²SCAN+rVV10": -1.44, "PBEsol": -1.21, "rev-vdW-DF2": -1.41, "HSE06+D3(BJ)": -1.09}, {"member": "Ni", "note": "Its flat form's atoms differ in height by 1.0 Å, so that form isn't a level layer. Its own record lists doubts.", "r²SCAN+rVV10": -0.26, "PBEsol": 0.47, "rev-vdW-DF2": -0.28, "HSE06+D3(BJ)": -0.72}, {"member": "Pd", "note": "Its flat form's atoms differ in height by 1.7 Å, so that form isn't a level layer. Its own record lists doubts.", "r²SCAN+rVV10": -0.81, "PBEsol": -0.31, "rev-vdW-DF2": -0.81, "HSE06+D3(BJ)": -0.5}, {"member": "Pt", "note": "Its flat form's atoms differ in height by 2.0 Å, so that form isn't a level layer. Its own record lists doubts.", "r²SCAN+rVV10": -2.07, "PBEsol": -2.01, "rev-vdW-DF2": -1.91, "HSE06+D3(BJ)": -2.23}, {"member": "Re", "note": "Its flat form's atoms differ in height by 1.7 Å, so that form isn't a level layer. Its own record lists doubts.", "r²SCAN+rVV10": -1.69, "PBEsol": -1.83, "rev-vdW-DF2": -1.68, "HSE06+D3(BJ)": -1.11}, {"member": "Rh", "note": "A reacted structure lies 0.6 eV lower in r²SCAN+rVV10. Its own record lists doubts.", "r²SCAN+rVV10": -0.78, "PBEsol": 0.04, "rev-vdW-DF2": -0.58, "HSE06+D3(BJ)": -0.5}, {"member": "Ru", "note": "Its flat form's atoms differ in height by 1.6 Å, so that form isn't a level layer. Its own record lists doubts.", "r²SCAN+rVV10": -1.68, "PBEsol": -1.23, "rev-vdW-DF2": -1.29, "HSE06+D3(BJ)": -1.07}, {"member": "Sn", "note": "Its flat form's atoms differ in height by 2.0 Å, so that form isn't a level layer. Its own record lists doubts.", "r²SCAN+rVV10": -0.91, "PBEsol": -0.99, "rev-vdW-DF2": -0.8, "HSE06+D3(BJ)": -0.66}, {"member": "Ta", "note": "Its flat form's atoms differ in height by 1.9 Å, so that form isn't a level layer. A reacted structure lies 1.6 eV lower in r²SCAN+rVV10. Its own record lists doubts.", "r²SCAN+rVV10": -1.76, "PBEsol": -1.7, "rev-vdW-DF2": -1.87, "HSE06+D3(BJ)": -1.44}, {"member": "Ti", "note": "Its flat form's atoms differ in height by 1.2 Å, so that form isn't a level layer. A reacted structure lies 4.6 eV lower in r²SCAN+rVV10. Its own record lists doubts.", "r²SCAN+rVV10": 0.09, "PBEsol": 0.28, "rev-vdW-DF2": 0.17, "HSE06+D3(BJ)": 0.0}, {"member": "W", "note": "Its flat form's atoms differ in height by 1.7 Å, so that form isn't a level layer. Its own record lists doubts.", "r²SCAN+rVV10": -1.52, "PBEsol": -1.72, "rev-vdW-DF2": -1.41, "HSE06+D3(BJ)": -0.98}], "agreement": {"margin": 0.05, "all methods": {"on_each_member's_sign": {"agree": 13, "disagree": 1, "too_close_to_tell": 4}, "on_each_pair's_order": {"agree": 109, "disagree": 33, "too_close_to_tell": 11}}, "rev-vdW-DF2 against r²SCAN+rVV10": {"on_each_member's_sign": {"agree": 16, "disagree": 0, "too_close_to_tell": 2}, "on_each_pair's_order": {"agree": 132, "disagree": 10, "too_close_to_tell": 11}, "mean_difference": 0.0544, "mean_absolute_difference_as_percent_of_the_mean_size": 13.8, "mean_absolute_difference_in_changes_between_members_as_percent_of_their_mean_size": 27.7}, "HSE06+D3(BJ) against r²SCAN+rVV10": {"on_each_member's_sign": {"agree": 16, "disagree": 0, "too_close_to_tell": 2}, "on_each_pair's_order": {"agree": 125, "disagree": 17, "too_close_to_tell": 11}, "mean_difference": 0.251, "mean_absolute_difference_as_percent_of_the_mean_size": 31.5, "mean_absolute_difference_in_changes_between_members_as_percent_of_their_mean_size": 46.8}, "PBEsol against r²SCAN+rVV10": {"on_each_member's_sign": {"agree": 14, "disagree": 1, "too_close_to_tell": 2}, "on_each_pair's_order": {"agree": 115, "disagree": 9, "too_close_to_tell": 12}, "mean_difference": 0.137, "mean_absolute_difference_as_percent_of_the_mean_size": 24.6, "mean_absolute_difference_in_changes_between_members_as_percent_of_their_mean_size": 49.3}}}]}